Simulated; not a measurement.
{"formula": "Ba3In2Si3", "space_group": "Cmcm", "property": "Bader charges", "method": {"name": "r²SCAN, with Bader's analysis of the density", "program": "our DFT code", "known_error": "In our tests on over 100 crystals, our DFT code's and VASP's mean charges of an element differed by 0.01 e in the median, and by about 0.3 e at most, in perchlorates, where our DFT code's match a calculation with all the electrons."}, "notes": ["Sites are numbered by element in the order of the structure's list, and are given only where an element's atoms differ by 0.05 e or more.", "A Bader charge is not an oxidation state: in a salt it's usually smaller, and in an alloy it also counts how the atoms share the space.", "Our own script averages the atoms' charges, and gives any maximum of the density on a bond between two like atoms of a non-metal or metalloid to those atoms.", "Electrons between the atoms, as in an electride, count as an atom's unless the density has a maximum there."], "structure": {"cell": {"a": 4.684, "b": 13.062, "c": 15.827}, "sites": [["Ba", "4c", 0, 0.1545, 0.25], ["Ba", "8f", 0, 0.4347, 0.1057], ["In", "8f", 0, 0.2613, 0.5934], ["Si", "4c", 0, 0.8475, 0.25], ["Si", "8f", 0, 0.1391, 0.0477]], "relaxed_in": "r²SCAN", "starting_structure": "a guess, made by putting other elements into a known structure and scaling its cell"}, "values": {"mean_charges_e": {"Ba": 1.18, "In": -0.01, "Si": -1.17}, "charges_of_unlike_sites_e": {"Ba1": 1.12, "Ba2": 1.21, "Si1": -1.4, "Si2": -1.06}, "mean_basin_volumes_Å3": {"Ba": 30.0, "In": 25.9, "Si": 33.4}}, "ground_state": {"method": "r²SCAN", "program": "our DFT code", "energy_above_hull_meV_per_atom": 128, "magnetic_order": "none"}, "run_times": {"this_property": ["Our DFT code, r²SCAN single point with Bader charges (16 atoms, 192 k-points): 20 s on 16 vCPUs (AMD EPYC)."]}}